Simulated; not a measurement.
{"series": "Adsorption of Al(NMe2)3 on monoclinic HfO₂(-111)", "what_changes": "how the surface is ended", "about": "These values are gathered from the members' own records, and the series may have further members that aren't given here. A pair of members is compared in the methods that have both. The methods disagree on it if two put it in opposite orders, each by more than any stated margin, and it's otherwise too close to tell if one is within that margin. Signs are counted likewise. A percentage is null where the mean size is within the margin. Agreement between methods doesn't show that they're right.", "quantities": [{"quantity": "adsorption energy, in eV", "methods_and_checks": ["Plane-wave PAW DFT, with one adsorbate in a periodic slab's cell. A learned potential proposed the poses, r²SCAN+rVV10 relaxed the best, and the other functionals took its lowest structure, which they relaxed again on metals and left as it was elsewhere, so another form may be lower in them. Each value is for the lowest structure found in which the adsorbate stays whole, counted from the clean slab and the free adsorbate, and is negative for binding. A member that reacted in every start, or in effect in its lowest structure, is missing. Reactions weren't searched for and no barrier was calculated, so a member with no remark on a lower product may be only metastable too. Members can also differ in their cell, as each one's coverage shows, and unlike surfaces in their slab's thickness and in how fully they're ended."], "members": [{"member": "bare monoclinic HfO₂(-111)", "note": "0.8 per nm²; N bonded to the surface's Hf at 2.32 Å; counted from the monomer, though its vapour can be largely dimers; its class is unchecked against measurements", "r²SCAN+rVV10": -4.24, "rev-vdW-DF2": -3.69, "RPBE-D3": -3.59, "HSE06-D3": -4.42, "ωB97M-V": -4.43}, {"member": "fluorinated monoclinic HfO₂(-111), with 18.3 F per nm²", "note": "0.8 per nm²; N bonded to the surface's Hf at 2.25 Å, with 4 Hf–F bonds of the slab opened; counted from a metastable form of the clean slab; counted from the monomer, though its vapour can be largely dimers; its class is unchecked against measurements", "r²SCAN+rVV10": -1.96, "rev-vdW-DF2": -1.51, "RPBE-D3": -1.36, "HSE06-D3": -2.05, "ωB97M-V": -2.02}, {"member": "hydroxylated monoclinic HfO₂(-111), with 2.3 terminal OH and 2.3 bridging OH per nm²", "note": "0.8 per nm²; N bonded to the surface's Hf at 2.37 Å; counted from the monomer, though its vapour can be largely dimers; its class is unchecked against measurements", "r²SCAN+rVV10": -3.57, "rev-vdW-DF2": -3.05, "RPBE-D3": -3.03, "HSE06-D3": -3.75, "ωB97M-V": -3.71}], "agreement": {"margin": 0.05, "all methods": {"on_each_member's_sign": {"agree": 3, "disagree": 0}, "on_each_pair's_order": {"agree": 3, "disagree": 0}}, "rev-vdW-DF2 against r²SCAN+rVV10": {"on_each_member's_sign": {"agree": 3, "disagree": 0}, "on_each_pair's_order": {"agree": 3, "disagree": 0}, "mean_difference": 0.507, "mean_absolute_difference_as_percent_of_the_mean_size": 15.6, "mean_absolute_difference_in_changes_between_members_as_percent_of_their_mean_size": 4.4}, "RPBE-D3 against r²SCAN+rVV10": {"on_each_member's_sign": {"agree": 3, "disagree": 0}, "on_each_pair's_order": {"agree": 3, "disagree": 0}, "mean_difference": 0.597, "mean_absolute_difference_as_percent_of_the_mean_size": 18.3, "mean_absolute_difference_in_changes_between_members_as_percent_of_their_mean_size": 4.8}, "HSE06-D3 against r²SCAN+rVV10": {"on_each_member's_sign": {"agree": 3, "disagree": 0}, "on_each_pair's_order": {"agree": 3, "disagree": 0}, "mean_difference": -0.15, "mean_absolute_difference_as_percent_of_the_mean_size": 4.6, "mean_absolute_difference_in_changes_between_members_as_percent_of_their_mean_size": 3.9}, "ωB97M-V against r²SCAN+rVV10": {"on_each_member's_sign": {"agree": 3, "disagree": 0}, "on_each_pair's_order": {"agree": 3, "disagree": 0}, "mean_difference": -0.13, "mean_absolute_difference_as_percent_of_the_mean_size": 4.0, "mean_absolute_difference_in_changes_between_members_as_percent_of_their_mean_size": 5.7}}}]}